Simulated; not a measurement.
{"property": "segregation of a dopant, solute or vacancy to a planar fault", "host": "CdTe", "host_structure": "zinc-blende", "fault": "coherent twin boundary on (1 1 1)", "guest": "Ca on a site of Cd, neutral", "series": ["Guests on sites of Cd at the coherent twin boundary on (1 1 1) in zinc-blende CdTe"], "definition": "A segregation energy is that of the cell with the guest at a site, less that with it at the reference, 9.0 Å from the fault's middle. A negative one means that the fault binds the guest. The twin is a rotated one, which keeps the crystal's polarity. The record is for this charge alone, which needn't be the stable one.", "method": "r²SCAN, with plane waves and PAW, in a fixed periodic cell of 240 sites, in which the faults lie 19 Å apart and the guest 16.1 Å from its images. The learned potential PET-MAD, which knows no charge, relaxed 20 starts, with the guest or its neighbours pushed off each site. r²SCAN relaxed every atom, from each ideal site, shaken and without symmetry. The plane waves faded out smoothly about a cutoff of 390 eV, with Gaussian smearing of 0.01 eV, and energies are taken to zero width. The k-mesh was 2×2×1, shifted off Γ. The DFT code's search for lower electronic states ran on each final structure, and included magnetic ones. HSE06 and PBEsol repeated the main sites as single points on r²SCAN's structures, at 300 and 300 eV. The structures were scaled by 0.990 for PBEsol, which brings the pure host to that functional's own volume. There is no spin–orbit coupling, and no vibration or temperature. Neighbours are listed out to 3.46 Å, or to 1.22 times the nearest one's distance if that is more.", "known_errors": "No segregation energy has been checked against a measurement. Wider or longer cells moved ten guests' energies by 0.003 eV (3%) on average, and at most by 0.019. A search with about three times the starts, and harder shakes, changed one of 32 cases drawn at random by over 0.01 eV: an interstitial H, by 0.08. None of those guests had a lone pair.", "segregation_energy_on_the_site_nearest_the_fault's_middle_eV": {"r2SCAN": -0.019, "HSE06": -0.018, "PBEsol": -0.022}, "agreement": "The methods agree on the sign. They span 0.004, or 20% of their mean size.", "lowest_site_near_the_fault": {"height_ang": 2.37, "segregation_energy_eV": {"r2SCAN": -0.023, "HSE06": -0.023, "PBEsol": -0.024}}, "sites": [{"height_ang": -1.42, "segregation_energy_eV": {"r2SCAN": -0.019, "HSE06": -0.018, "PBEsol": -0.022}, "r2SCAN": {"without_the_guest": {"stacking": "hexagonal", "neighbours_ang": "4 Te at 2.842", "bader_charge_e": 0.62}, "neighbours_ang": "4 Te at 3.019", "move_off_the_site_ang": 0.02, "bader_charge_e": 1.47, "gap_on_a_mesh_that_misses_the_band_edges_eV": 1.79}}, {"height_ang": 2.37, "segregation_energy_eV": {"r2SCAN": -0.023, "HSE06": -0.023, "PBEsol": -0.024}, "r2SCAN": {"without_the_guest": {"stacking": "cubic", "neighbours_ang": "4 Te at 2.840", "bader_charge_e": 0.62}, "neighbours_ang": "3 Te at 3.018, 1 Te at 3.032", "move_off_the_site_ang": 0.05, "bader_charge_e": 1.47, "gap_on_a_mesh_that_misses_the_band_edges_eV": 1.79}}, {"height_ang": -5.21, "segregation_energy_eV": {"r2SCAN": -0.001}, "r2SCAN": {"without_the_guest": {"stacking": "cubic", "neighbours_ang": "4 Te at 2.840", "bader_charge_e": 0.62}, "neighbours_ang": "4 Te at 3.017", "move_off_the_site_ang": 0.01, "bader_charge_e": 1.47, "gap_on_a_mesh_that_misses_the_band_edges_eV": 1.79}}, {"height_ang": 6.16, "segregation_energy_eV": {"r2SCAN": 0.0}, "r2SCAN": {"without_the_guest": {"stacking": "cubic", "neighbours_ang": "4 Te at 2.840", "bader_charge_e": 0.62}, "neighbours_ang": "4 Te at 3.017", "move_off_the_site_ang": 0.01, "bader_charge_e": 1.47, "gap_on_a_mesh_that_misses_the_band_edges_eV": 1.79}}, {"height_ang": -9.0, "role": "the reference", "stands_at_eV": 0.0, "r2SCAN": {"without_the_guest": {"stacking": "cubic", "neighbours_ang": "4 Te at 2.840", "bader_charge_e": 0.62}, "neighbours_ang": "4 Te at 3.018", "move_off_the_site_ang": 0.01, "bader_charge_e": 1.47, "gap_on_a_mesh_that_misses_the_band_edges_eV": 1.79}}], "change_in_the_fault's_energy_for_each_percent_of_those_sites_mJ_per_m2": {"about": "It's an estimate for dilute guests spread at random, with no segregation. One part sums the energies on the 3 atomic planes of Cd nearest the fault, and is uncertain by about 0.1, from the reference alone. The other is from the fault's own stress, as each per cent changes the lattice by +0.08%, taken as alike along all axes.", "r2SCAN": -0.3, "its_parts": {"from_the_sites": -0.4, "from_the_lattice": 0.1}}, "relaxation_volume_at_the_reference_from_the_cell's_pressure_r2SCAN_ang3": 16.9, "clean_fault_r2SCAN": {"energy_mJ_per_m2": 4.6, "expansion_along_the_normal_ang": 0.01, "volume_for_each_site_ang3": 35.27}, "perfect_crystal_r2SCAN": {"space_group": "F-43m (216)", "unstrained_cell_to_which_the_indices_refer": {"a_ang": 6.558, "b_ang": 6.558, "c_ang": 6.558, "alpha": 90.0, "beta": 90.0, "gamma": 90.0}, "bulk_modulus_at_fixed_shape_and_sites_GPa": 40, "unstrained_gap_eV": 1.17}, "structures_r2SCAN": {"about": "The atoms are those nearest the guest, in Å from it, with z along the fault's normal.", "cell_ang": [[13.911, -8.031, 0.0], [0.0, 16.063, 0.0], [0.0, 0.0, 37.88]], "at_a_height_of_-1.42_ang": ["Ca 0.000 0.000 0.000", "Te 2.457 1.417 -1.035", "Te 0.000 -0.003 3.019", "Te 0.000 -2.836 -1.035", "Te -2.457 1.417 -1.035", "Cd 2.358 4.056 -0.021", "Cd -2.357 4.056 -0.021", "Cd 4.692 0.012 -0.021", "Cd -2.334 -4.070 -0.021", "Cd -4.692 0.012 -0.021", "Cd 2.335 -4.071 -0.021", "Cd 2.348 1.353 3.833", "Cd -2.348 1.353 3.833", "Cd 0.000 -2.715 3.833", "Cd 2.353 1.359 -3.863", "Cd 0.000 -2.717 -3.863", "Cd -2.353 1.359 -3.863"], "at_the_reference": ["Ca 0.000 0.000 0.000", "Te 2.459 1.419 -1.023", "Te 0.000 -2.839 -1.022", "Te -2.459 1.419 -1.022", "Te 0.000 0.000 3.019", "Cd 2.351 4.058 -0.012", "Cd 4.691 0.007 -0.012", "Cd -2.339 -4.066 -0.012", "Cd 2.339 -4.066 -0.012", "Cd -4.691 0.007 -0.012", "Cd -2.352 4.059 -0.012", "Cd -2.347 -1.355 3.836", "Cd 2.346 -1.355 3.836", "Cd 0.000 2.709 3.837", "Cd 2.353 1.359 -3.851", "Cd 0.000 -2.718 -3.850", "Cd -2.354 1.359 -3.850"]}, "run_times": ["r²SCAN relaxation of the perfect crystal, in the DFT code (2 atoms): 9 s on 8 vCPUs (AMD EPYC).", "r²SCAN relaxation of a fault, with single points of it and of the perfect crystal, in the DFT code (20 atoms): 92 s on 16 vCPUs (AMD EPYC).", "a search of a guest's sites and forms on the learned potential PET-MAD (240 atoms): 133 s on 16 vCPUs (AMD EPYC).", "r²SCAN runs of the wide cell without a guest, in the DFT code, 2 runs (240 atoms): 94 to 356 s each on 16 vCPUs (AMD EPYC, Intel Xeon).", "r²SCAN relaxation and single point of a guest at one site, in the DFT code, 5 runs (240 atoms): 34 to 37 s each on one H100.", "HSE06 single points on r²SCAN's structures, in the DFT code (240 atoms): 169 s on one H100.", "PBEsol search for the perfect crystal's volume, in the DFT code (2 atoms): 4 s on 8 vCPUs (AMD EPYC).", "PBEsol single points on r²SCAN's structures, in the DFT code, 3 runs (240 atoms): 641 to 1,588 s each on 16 vCPUs (Intel Xeon)."]}